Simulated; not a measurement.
{"reaction": "Sb(N(CH3)2)3 + Si2H6 → SbH(N(CH3)2)2 + CH3N(CH3)SiH2SiH3", "what": "Exchange of ligands in the gas: N(CH3)2 on Sb changes places with H on the Si of Si2H6.", "about": "One reaction of two uncharged molecules in the gas. The first is a precursor for atomic layer or chemical vapour deposition, a fragment of one or the product of its earlier exchanges, and the other a co-reactant, etchant, by-product or radical that it may meet. Such reactions run where doses overlap, and are only analogues of those on a surface. The reaction was listed by rule, so the same pair may react faster in another way, and its molecules may never have been made. Each is taken as a monomer, though some, such as BH3 and many of Al's, dimerise. Formulas show which atoms are joined, and no multiple bonds.", "method": {"program": "PySCF 2.15.1, in Gaussian basis sets with density fitting. Elements beyond Kr have scalar-relativistic core potentials, and lighter ones no relativity.", "search": "The learned potential OrbMol-v2 searched each molecule's shapes, conformers and spins. It sought the path from random guesses with the bonds half made, and by drawing the free molecules together, and followed each saddle down on both sides. Isomers of one complex are taken to interconvert freely.", "structures": "The lowest few forms of each molecule and the lowest path's saddles were relaxed in ωB97X-D3(BJ), in def2-TZVP with def2-SVP on C and H. So were that path's intermediates, and the reactants' complex and the deepest one where the potential binds them by over 34 kJ/mol, in one whole spin. That functional also gave the harmonic vibrations (by finite differences), the dipoles, the Mayer bond orders and the Hirshfeld charges, whose free atoms are spherical, spin-restricted Hartree–Fock ones.", "energies": "Single points on those structures in def2-TZVPD, with no counterpoise correction. ωB97M-V is the main method, and each molecule has the spin that is lowest in it. Open shells are unrestricted, and so is a singlet saddle, pair's complex or molecule with a partly filled d shell, where ωB97X-D3(BJ) finds that lower. Those states were tested for stability only in that functional, from which the others start. The d⁰ molecules of Cr, Ru and Os were tested too, unless a doubt says otherwise, but are taken as open shells only where all four functionals prefer that by 8 kJ/mol or more, since exact exchange favours it. Other singlet molecules are restricted and untested. r²SCAN has no exact exchange, and usually puts barriers too low. Spin–orbit coupling is left out, but for the levels of free O, OH and halogen atoms, which are from separate first-order PBE0 runs in our DFT code.", "thermal_terms": "Ideal gases at 1 bar, of rigid rotors with unscaled harmonic vibrations, each in one conformer. The entropy of modes under about 100 cm⁻¹ is damped by Grimme's formula. All the methods share these terms.", "rates": "Transition-state theory from the free reactants over each saddle, with Eckart's tunnelling. That is in series with their meeting, as hard spheres 5 Å across, and with the products' parting, by detailed balance with such a meeting (or for a single product, with its falling apart at kT/h). They're forward rates, in the limit of high pressure, with any complex in a steady state. An error of 10 kJ/mol changes one eightfold at 300 °C. The shared entropies' error can be tenfold too, and isn't in the spread."}, "known_errors": ["Against measurements on small molecules, ωB97M-V missed three of our five marks. Its reaction enthalpies are off by 7 kJ/mol on average (8%) in 27 cases with no transition metal, which passed, and by 20 (24%) in 14 with one, which missed. Its 16 rates of abstraction are off threefold on average, which passed. Its 12 other rates are off twentyfold, and their changes between like cases by 106%, which missed. The worst are its only two of transition metals: Ti(NMe2)4 with NH3 is ten million times too slow, for no known reason, and Fe(CO)4 with H2, which changes spin, 20,000 times too fast. Its 20 activation energies are off by 7 kJ/mol (42%), which missed. In that order CCSD(T), which lacks that Ti case, is off by 6%, 16%, elevenfold, eightfold and 21%. Four more cases have no calculated rate. Nearly all the rates are of silanes and germanes, and none is of Mo, W, Ru, Rh or Ir, nor of an exchange between centres, a silylation, an addition to an oxo or a transfer of O.", "In 47 random cases with a rate, most of them small, a separate search from other random starts gave one over ten times higher in 1 (2%), by 300,000 times, and over ten times lower in 2.", "DFT refines only the potential's lowest saddle for a stage, unless that fails. "], "molecules": {"Sb(N(CH3)2)3": {"spin": "singlet", "reacting_bonds": ["Sb–N 2.01 Å, order 0.89"], "charges_e": ["Sb +0.45"], "dipole_D": 0.31, "symmetry_number": 1}, "Si2H6": {"spin": "singlet", "reacting_bonds": ["Si–H 1.49 Å, order 0.95"], "charges_e": ["Si +0.20"], "dipole_D": 0.0, "symmetry_number": 6}, "SbH(N(CH3)2)2": {"spin": "singlet", "reacting_bonds": ["Sb–H 1.71 Å, order 0.96"], "charges_e": ["Sb +0.37"], "dipole_D": 0.92, "symmetry_number": 1}, "CH3N(CH3)SiH2SiH3": {"spin": "singlet", "reacting_bonds": ["Si–N 1.72 Å, order 1.12"], "charges_e": ["Si +0.26"], "dipole_D": 1.26, "symmetry_number": 1}}, "reaction_enthalpy_at_298_K_kJ_mol": {"ωB97M-V": -26.5, "PW6B95-D3(BJ)": -24.5, "PBE0-D3(BJ)": -26.0, "r²SCAN-D4": -22.3, "range": "4.2 kJ/mol, 17% of their mean size", "signs": "agree"}, "of_which_zero_point_kJ_mol": 1.4, "reaction_entropy_at_298_K_J_mol_K": 33.1, "ωB97M-V_reaction_free_energy_at_1_bar_kJ_mol": {"100 °C": -38.7, "200 °C": -41.7, "300 °C": -44.6, "400 °C": -47.5}, "paths": [{"whole_spin": "singlet", "tries": 232, "path": "The lowest found. A lower one may exist.", "stages": [{"saddle_between": "the reactants' complex and the products' complex, by descents in DFT", "imaginary_mode_cm-1": "64i", "enthalpy_over_the_free_reactants_at_298_K_kJ_mol": {"ωB97M-V": 52.1, "PW6B95-D3(BJ)": 44.8, "PBE0-D3(BJ)": 41.6, "r²SCAN-D4": 44.4, "range": "10.5 kJ/mol, 23% of their mean size", "signs": "agree"}, "of_which_zero_point_kJ_mol": 8.1, "entropy_at_298_K_J_mol_K": -188.9, "parting": ["Sb–N 2.16 Å, order 0.59", "Si–H 1.61 Å, order 0.62"], "forming": ["Sb–H 2.23 Å, order 0.24", "Si–N 1.95 Å, order 0.64"], "other_bonds_between_the_two": ["Sb–Si 3.11 Å, order 0.12"], "charge_on_the_first_reactants_atoms_e": 0.25, "structure_Å": "Sb 0.00 0.00 0.00; C 1.15 -2.87 -0.22; H 2.21 -2.96 -0.54; H 0.52 -2.85 -1.12; H 0.90 -3.80 0.34; N 0.91 -1.70 0.59; C 1.67 -1.68 1.82; H 1.44 -0.77 2.40; H 2.77 -1.69 1.65; H 1.43 -2.55 2.46; C 1.35 -0.37 -2.76; H 0.33 -0.29 -3.16; H 1.58 -1.43 -2.58; H 2.06 0.03 -3.51; N 1.48 0.42 -1.52; C 2.84 0.31 -0.98; H 3.11 -0.74 -0.83; H 3.55 0.79 -1.67; H 2.89 0.83 -0.01; C -2.20 -0.35 -2.07; H -2.67 -1.10 -2.74; H -3.02 0.21 -1.57; H -1.65 0.36 -2.69; N -1.32 -1.04 -1.13; C -2.07 -2.04 -0.38; H -1.44 -2.50 0.39; H -2.97 -1.61 0.12; H -2.42 -2.84 -1.06; Si 0.94 2.25 -1.93; H 1.22 3.00 -0.67; H 2.26 2.34 -2.70; H -0.47 1.63 -1.44; Si -0.36 3.48 -3.45; H -0.84 2.53 -4.51; H 0.33 4.59 -4.17; H -1.59 4.03 -2.80"}], "lowest_complexes_found": [{"what": "the products' complex", "enthalpy_over_the_free_reactants_at_298_K_kJ_mol": {"ωB97M-V": -60.9, "PW6B95-D3(BJ)": -57.1, "PBE0-D3(BJ)": -57.0, "r²SCAN-D4": -49.6, "range": "11.3 kJ/mol, 20% of their mean size", "signs": "agree"}, "entropy_at_298_K_J_mol_K": -173.4, "parting": ["Sb–N 2.85 Å, order 0.10", "Si–H 3.42 Å, order 0.00"], "forming": ["Sb–H 1.70 Å, order 0.95", "Si–N 1.75 Å, order 0.98"], "charge_on_the_first_reactants_atoms_e": 0.03}]}], "rates": {"°C": [100, 200, 300, 400], "log10_rate_constant_cm3_per_molecule_and_s": {"ωB97M-V": [-23.6, -21.9, -20.7, -19.9], "PW6B95-D3(BJ)": [-22.6, -21.1, -20.1, -19.3], "PBE0-D3(BJ)": [-22.1, -20.7, -19.8, -19.1], "r²SCAN-D4": [-22.5, -21.0, -20.0, -19.3], "range": [1.5, 1.2, 0.9, 0.8]}, "ωB97M-V_log10_chance_per_collision": [-14.1, -12.4, -11.3, -10.5], "ωB97M-V_limited_at_300_°C_by": "a saddle", "ωB97M-V_tunnelling_factor_at_the_highest_saddle": [1.0, 1.0, 1.0, 1.0]}, "run_times": ["search over shapes, conformers and spins, with the learned potential OrbMol-v2 (28 atoms): 161 s on 16 vCPUs (AMD EPYC).", "ωB97X-D3(BJ) relaxations and vibrations, and single points in four functionals, in PySCF (28 atoms): 1,837 s on 16 vCPUs (AMD EPYC).", "search over shapes, conformers and spins, with the learned potential OrbMol-v2, 3 runs (8 to 20 atoms): 16 to 136 s each on 4 vCPUs (AMD EPYC, Intel Xeon).", "ωB97X-D3(BJ) relaxations and vibrations, and single points in four functionals, in PySCF (8 atoms): 60 s on 4 vCPUs (AMD EPYC).", "ωB97X-D3(BJ) relaxations and vibrations, and single points in four functionals, in PySCF, 2 runs (16 to 20 atoms): 372 to 1,080 s each on 8 vCPUs (AMD EPYC).", "search for a reaction's path, with the learned potential OrbMol-v2, 2 runs (36 atoms): 2,296 to 3,062 s each on 16 vCPUs (AMD EPYC, Intel Xeon).", "ωB97X-D3(BJ) saddle search and vibrations, and single points in four functionals, in PySCF (36 atoms): 19,001 s on 16 vCPUs (AMD EPYC).", "ωB97X-D3(BJ) relaxation of a complex, its vibrations, and single points in four functionals, in PySCF (36 atoms): 7,061 s on 16 vCPUs (AMD EPYC)."]}